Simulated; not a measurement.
{"material": "Pm-3m BaZrO₃(100) on P4/nmm SnO(001)", "family": "junctions of semiconductors and insulators", "design": {"substrate": "SnO", "film": "BaZrO3", "fit": 1}, "method": "One abrupt interface between two stoichiometric slabs in vacuum, at 0 K, with the film strained to the substrate. Indices are on the axes of each space group's standard setting. Each crystal was relaxed beforehand in r²SCAN+rVV10 in VASP. The learned potential PET-MAD ranked its faces and endings, and with D3 chose the arrangement, and but for magnetic metals and some other magnets set the film's thinning and inner displacements and each slab's far face, which DFT holds as they are. r²SCAN+rVV10 in our DFT code (PAW, 480 eV, dipole correction) relaxed up to 6 Å on each side of the interface, and the same atoms of each slab alone, for up to three pairs of endings. The values are those of the pair with the highest work of separation less the cost of its two cuts, which is the potential's less what the bare slabs gain in DFT. Band edges are those of the unstrained bulk crystals in HSE06, plus any spin–orbit shift from r²SCAN in VASP, lined up by the atoms' potentials in each slab's middle, and followed to the interface along any field there.", "check_against_measurements": {"summary": "The valence offsets were compared with published measurements on 103 pairs, whatever face was measured, and the conduction offsets on 40, many of them derived from measured gaps. They were 0.91 and 0.93 eV off (root mean square). Half of the valence offsets were within 0.38 eV, but 19 missed by over 1 eV, and the worst by 3.9 eV. Sorted afterwards, those with a face that is said to be made neutral by a partly filled plane, or with a warning of a field, did no better than predicting no change, and those with a gap of over 6 eV were about 1.2 eV off. The work and the dipole are unchecked. About a fifth of the library was added after this comparison: most of its magnets, ordered alloys and semimetals, every crystal of over 24 atoms, and those with Pr, Nd or a noble gas.", "properties": {"valence offset": {"bar": "missed, with a mean error in a change of 0.92 eV, against a bar of 0.35 and 1.76 for predicting no change", "least_change_taken_as_resolved": "0.95 eV"}, "conduction offset": {"bar": "missed, with a mean error in a change of 0.70 eV, against a bar of 0.35 and 1.42 for predicting no change", "least_change_taken_as_resolved": "0.95 eV"}}}, "warnings": ["Nothing tests how far the two crystals would react in time, or whether this interface could be grown. Other faces, endings or oxygen contents can give very different values."], "caution": "Some of these results are doubtful; see the notes after them.", "substrate": {"formula": "SnO", "space_group": "P4/nmm", "lattice_lengths_A": [3.797, 3.797, 4.771], "face": "(001)", "cells_in_the_ending": 1, "outer_planes_before_relaxing": "Sn, O₂ at 1.2 Å, Sn at 2.3 Å", "on_the_relaxed_bare_face": "each element's outermost atom lies at a depth of 0.0 Å for Sn and 1.2 Å for O", "hse06_gap_eV": 0.24, "r2scan_rvv10_gap_without_spin_orbit_coupling_eV": -0.01, "spin_orbit_coupling_included": true, "bare_ionisation_energy_eV": 4.37, "bare_electron_affinity_eV": 4.13}, "film": {"formula": "BaZrO3", "space_group": "Pm-3m", "lattice_lengths_A": [4.195, 4.195, 4.195], "face": "(100)", "cells_in_the_ending": 1, "outer_planes_before_relaxing": "ZrO₂, BaO at 2.1 Å", "on_the_relaxed_bare_face": "each element's outermost atom lies at a depth of 0.0 Å for O, 0.0 Å for Zr and 1.9 Å for Ba", "note": "The lattice lengths are the unstrained crystal's, and the bare levels the strained film's.", "hse06_gap_eV": 4.68, "r2scan_rvv10_gap_without_spin_orbit_coupling_eV": 3.74, "spin_orbit_coupling_included": true, "bare_ionisation_energy_eV": 6.52, "bare_electron_affinity_eV": 1.84}, "fit": "4 cells of BaZrO₃(100) on 5 of SnO(001), with [001] along [120], in 72.1 Å² and 200 atoms; the film is strained by +1.2% and +1.2% in the plane and −0.4% along its normal", "values": {"valence_offset_eV": -2.24, "conduction_offset_eV": 2.2, "work_of_separation_J_per_m2": 0.39, "shortest_distance_across_A": 3.4, "interface_dipole_eV": -0.08, "alignment": "straddling (type I), with the lower conduction edge in SnO and the higher valence edge in SnO"}, "standard_errors": {}, "definitions": {"valence_offset_eV": "The film's valence edge less the substrate's.", "conduction_offset_eV": "The film's conduction edge less the substrate's.", "work_of_separation_J_per_m2": "The energy to part the interface into two relaxed slabs, with the film still strained.", "shortest_distance_across_A": "The shortest distance between an atom of the substrate and one of the film.", "interface_dipole_eV": "How far joining raises the film's levels against the substrate's, from where a common vacuum level puts them."}, "search": ["the learned potential PET-MAD, with D3's dispersion, relaxed 32 placings of 2 pairs of endings, and has a work of separation of 0.47 J/m² for this one", "SnO ends, before relaxing and in one cell of its face, in Sn, O₂ at 1.2 Å, Sn at 2.3 Å", "BaZrO₃ ends, before relaxing and in one cell of its face, in ZrO₂, BaO at 2.1 Å"], "other_endings": ["in the same DFT with BaZrO₃ ending in BaO, ZrO₂ at 2.1 Å, which ranks 0.10 J/m² behind: valence offset −1.11 eV, conduction offset +3.32 eV, dipole −0.59 eV and work of separation 0.27 J/m², with a bare ionisation energy of 4.89 eV for BaZrO₃ and O–Sn nearest across (its joined cell's furthest atom, of Ba, moved 0.25 Å)"], "bonding": "shortest distance across 3.40 Å (O–Sn, the film's atom first); contacts within 1.17 times their covalent radii and 0.7 Å of both atoms' shortest: Zr–Sn 5.5 per nm² at 3.42–3.43 Å", "structure": {"cell_A": [[3.797, 7.594, 0.0], [-7.594, 3.797, 0.0], [0.0, 0.0, 57.6]], "symbols": "Sn O O Sn Sn O O Sn Sn O O Sn Sn O O Sn Sn O O Sn Sn O O Sn Sn O O Sn Sn O O Sn Sn O O Sn Sn O O Sn Sn O O Sn Sn O O Sn Sn O O Sn Sn O O Sn Sn O O Sn Sn O O Sn Sn O O Sn Sn O O Sn Sn O O Sn Sn O O Sn Sn O O Sn Sn O O Sn Sn O O Sn Sn O O Sn Sn O O Sn Ba O Zr O O Ba O Zr O O Ba O Zr O O Ba O Zr O O Ba O Zr O O Ba O Zr O O Ba O Zr O O Ba O Zr O O Ba O Zr O O Ba O Zr O O Ba O Zr O O Ba O Zr O O Ba O Zr O O Ba O Zr O O Ba O Zr O O Ba O Zr O O Ba O Zr O O Ba O Zr O O Ba O Zr O O Ba O Zr O O", "substrate_atoms": 100, "positions_from_the_learned_potential_A": [[-3.8, 5.7, 7.02], [-3.8, 3.8, 8.18], [-1.9, 5.7, 8.18], [-1.9, 3.8, 9.33], [-3.8, 5.7, 11.92], [-3.8, 3.8, 13.07], [-1.9, 5.7, 13.07], [-1.9, 3.8, 14.23], [-3.8, 5.7, 16.69], [-3.8, 3.8, 17.84], [-1.9, 5.7, 17.84], [-1.9, 3.8, 19.0], [-3.8, 5.7, 21.46], [-3.8, 3.8, 22.61], [-1.9, 5.7, 22.61], [-1.9, 3.8, 23.77], [-3.72, 5.68, 26.47], [-3.68, 3.77, 27.64], [-1.9, 5.69, 27.79], [-1.83, 3.72, 28.77], [-3.8, 9.5, 7.02], [-3.8, 7.6, 8.18], [-1.9, 9.5, 8.18], [-1.9, 7.6, 9.33], [-3.8, 9.49, 11.92], [-3.8, 7.59, 13.07], [-1.9, 9.49, 13.07], [-1.9, 7.59, 14.23], [-3.8, 9.49, 16.69], [-3.8, 7.59, 17.84], [-1.9, 9.49, 17.84], [-1.9, 7.59, 19.0], [-3.8, 9.49, 21.46], [-3.8, 7.59, 22.61], [-1.9, 9.49, 22.61], [-1.9, 7.59, 23.77], [-3.78, 9.56, 26.47], [-3.76, 7.64, 27.54], [-1.88, 9.6, 27.64], [-1.96, 7.66, 28.78], [-0.0, 1.9, 7.02], [-0.01, 0.0, 8.18], [-5.7, 5.7, 8.18], [-5.7, 3.8, 9.33], [-0.0, 1.9, 11.92], [0.0, 0.0, 13.07], [-5.7, 5.7, 13.07], [-5.7, 3.8, 14.23], [-0.0, 1.9, 16.69], [0.0, 0.0, 17.84], [-5.7, 5.7, 17.84], [-5.7, 3.8, 19.0], [-0.0, 1.9, 21.46], [0.0, 0.0, 22.61], [-5.7, 5.7, 22.61], [-5.7, 3.8, 23.77], [-0.01, 1.82, 26.47], [-3.79, 11.38, 27.79], [-5.64, 5.66, 27.54], [-5.62, 3.85, 28.77], [-0.0, 5.7, 7.02], [-0.01, 3.8, 8.18], [1.89, 5.7, 8.18], [1.89, 3.8, 9.33], [-0.0, 5.7, 11.92], [-0.0, 3.8, 13.07], [1.9, 5.7, 13.07], [1.9, 3.8, 14.23], [-0.0, 5.7, 16.69], [-0.0, 3.8, 17.84], [1.9, 5.7, 17.84], [1.9, 3.8, 19.0], [-0.0, 5.7, 21.46], [-0.0, 3.8, 22.61], [1.9, 5.7, 22.61], [1.9, 3.8, 23.77], [-0.07, 5.7, 26.47], [-0.02, 3.74, 27.55], [1.85, 5.72, 27.54], [-5.69, 7.59, 28.74], [-3.8, 1.9, 7.02], [-0.01, 7.6, 8.18], [-1.9, 1.9, 8.18], [1.89, 7.6, 9.33], [-0.0, 9.49, 11.92], [-0.0, 7.59, 13.07], [-1.9, 1.9, 13.07], [1.9, 7.59, 14.23], [-0.0, 9.49, 16.69], [-0.0, 7.59, 17.84], [-1.9, 1.9, 17.84], [1.9, 7.59, 19.0], [-0.0, 9.49, 21.46], [-0.0, 7.59, 22.61], [-1.9, 1.9, 22.61], [1.9, 7.59, 23.77], [0.01, 9.49, 26.47], [-0.1, 7.6, 27.64], [-1.91, 1.78, 27.64], [1.83, 7.52, 28.78], [-1.88, 5.7, 50.41], [0.96, 6.63, 50.58], [0.96, 6.65, 48.56], [-0.94, 7.59, 48.53], [0.01, 4.74, 48.53], [-1.88, 5.69, 46.39], [0.96, 6.64, 46.41], [0.96, 6.64, 44.34], [-0.94, 7.59, 44.34], [0.01, 4.74, 44.34], [-1.88, 5.69, 42.25], [0.96, 6.64, 42.25], [0.96, 6.64, 40.16], [-0.94, 7.59, 40.16], [0.01, 4.74, 40.16], [-1.88, 5.69, 38.07], [0.96, 6.64, 38.07], [0.96, 6.64, 36.0], [-0.93, 7.59, 35.99], [0.01, 4.75, 36.03], [-1.89, 5.7, 33.81], [1.03, 6.59, 33.9], [0.99, 6.66, 31.92], [-0.89, 7.58, 32.01], [0.02, 4.77, 31.88], [-3.78, 1.91, 50.41], [-0.94, 2.84, 50.58], [-0.93, 2.85, 48.56], [-2.84, 3.79, 48.53], [-1.89, 0.95, 48.53], [-3.78, 1.9, 46.39], [-0.94, 2.84, 46.41], [-0.94, 2.84, 44.34], [-2.83, 3.79, 44.34], [-1.88, 0.95, 44.34], [-3.78, 1.9, 42.25], [-0.94, 2.84, 42.25], [-0.94, 2.84, 40.16], [-2.83, 3.79, 40.16], [-1.88, 0.95, 40.16], [-3.78, 1.9, 38.07], [-0.94, 2.84, 38.07], [-0.94, 2.85, 36.0], [-2.84, 3.79, 35.99], [-1.88, 0.95, 35.99], [-3.79, 1.9, 33.82], [-0.88, 2.91, 33.91], [-0.95, 2.88, 31.92], [-2.87, 3.8, 32.02], [-1.87, 0.98, 32.02], [-5.68, 7.6, 50.41], [-2.84, 8.53, 50.58], [-2.83, 8.54, 48.56], [-4.74, 9.49, 48.53], [-3.79, 6.64, 48.53], [-5.68, 7.59, 46.39], [-2.83, 8.54, 46.41], [-2.83, 8.54, 44.34], [-4.73, 9.49, 44.34], [-3.78, 6.64, 44.34], [-5.68, 7.59, 42.25], [-2.83, 8.54, 42.25], [-2.83, 8.54, 40.16], [-4.73, 9.49, 40.16], [-3.78, 6.64, 40.16], [-5.68, 7.59, 38.07], [-2.83, 8.54, 38.07], [-2.84, 8.54, 36.0], [-4.73, 9.48, 36.03], [-3.78, 6.63, 36.03], [-5.69, 7.6, 33.81], [-2.88, 8.48, 33.9], [-2.83, 8.51, 31.92], [-4.7, 9.48, 31.88], [-3.79, 6.61, 31.88], [-7.58, 3.81, 50.41], [-4.74, 4.73, 50.58], [-4.73, 4.75, 48.56], [-6.63, 5.69, 48.53], [-5.68, 2.85, 48.53], [-7.58, 3.8, 46.39], [-4.73, 4.74, 46.41], [-4.73, 4.74, 44.34], [-6.63, 5.69, 44.34], [-5.68, 2.84, 44.34], [-7.58, 3.79, 42.25], [-4.73, 4.74, 42.25], [-4.73, 4.74, 40.16], [-6.63, 5.69, 40.16], [-5.68, 2.84, 40.16], [-7.58, 3.79, 38.07], [-4.73, 4.74, 38.07], [-4.74, 4.75, 36.0], [-6.64, 5.69, 36.03], [-1.89, 10.43, 35.99], [-7.58, 3.8, 33.81], [-4.8, 4.8, 33.9], [-4.77, 4.74, 31.92], [0.93, 1.9, 31.88], [-1.89, 10.4, 32.01]], "relaxed_positions_A": [[-3.8, 5.7, 7.02], [-3.8, 3.8, 8.18], [-1.9, 5.7, 8.18], [-1.9, 3.8, 9.33], [-3.8, 5.7, 11.92], [-3.8, 3.8, 13.07], [-1.9, 5.7, 13.07], [-1.9, 3.8, 14.23], [-3.8, 5.7, 16.69], [-3.8, 3.8, 17.84], [-1.9, 5.7, 17.84], [-1.9, 3.8, 19.0], [-3.8, 5.7, 21.46], [-3.8, 3.8, 22.61], [-1.9, 5.7, 22.61], [-1.9, 3.8, 23.77], [-3.74, 5.69, 26.33], [-3.7, 3.78, 27.47], [-1.9, 5.7, 27.62], [-1.85, 3.73, 28.63], [-3.8, 9.5, 7.02], [-3.8, 7.6, 8.18], [-1.9, 9.5, 8.18], [-1.9, 7.6, 9.33], [-3.8, 9.49, 11.92], [-3.8, 7.59, 13.07], [-1.9, 9.49, 13.07], [-1.9, 7.59, 14.23], [-3.8, 9.49, 16.69], [-3.8, 7.59, 17.84], [-1.9, 9.49, 17.84], [-1.9, 7.59, 19.0], [-3.8, 9.49, 21.46], [-3.8, 7.59, 22.61], [-1.9, 9.49, 22.61], [-1.9, 7.59, 23.77], [-3.79, 9.55, 26.33], [-3.77, 7.64, 27.41], [-1.88, 9.59, 27.47], [-1.94, 7.66, 28.63], [-0.0, 1.9, 7.02], [-0.01, 0.0, 8.18], [-5.7, 5.7, 8.18], [-5.7, 3.8, 9.33], [0.0, 1.9, 11.92], [0.0, 0.0, 13.07], [-5.7, 5.7, 13.07], [-5.7, 3.8, 14.23], [0.0, 1.9, 16.69], [0.0, 0.0, 17.84], [-5.7, 5.7, 17.84], [-5.7, 3.8, 19.0], [0.0, 1.9, 21.46], [0.0, 0.0, 22.61], [-5.7, 5.7, 22.61], [-5.7, 3.8, 23.77], [-0.0, 1.84, 26.33], [-3.8, 11.39, 27.62], [-5.65, 5.67, 27.41], [-5.63, 3.84, 28.63], [-0.0, 5.7, 7.02], [-0.01, 3.8, 8.18], [1.89, 5.7, 8.18], [1.89, 3.8, 9.33], [0.0, 5.7, 11.92], [0.0, 3.8, 13.07], [1.9, 5.7, 13.07], [1.9, 3.8, 14.23], [0.0, 5.7, 16.69], [0.0, 3.8, 17.84], [1.9, 5.7, 17.84], [1.9, 3.8, 19.0], [0.0, 5.7, 21.46], [0.0, 3.8, 22.61], [1.9, 5.7, 22.61], [1.9, 3.8, 23.77], [-0.05, 5.7, 26.33], [-0.02, 3.75, 27.41], [1.86, 5.72, 27.41], [-5.69, 7.59, 28.63], [-3.8, 1.9, 7.02], [-0.01, 7.6, 8.18], [-1.9, 1.9, 8.18], [1.89, 7.6, 9.33], [0.0, 9.49, 11.92], [0.0, 7.59, 13.07], [-1.9, 1.9, 13.07], [1.9, 7.59, 14.23], [0.0, 9.49, 16.69], [0.0, 7.59, 17.84], [-1.9, 1.9, 17.84], [1.9, 7.59, 19.0], [0.0, 9.49, 21.46], [0.0, 7.59, 22.61], [-1.9, 1.9, 22.61], [1.9, 7.59, 23.77], [0.0, 9.49, 26.31], [-0.09, 7.61, 27.47], [-1.91, 1.8, 27.47], [1.84, 7.55, 28.63], [-1.88, 5.7, 50.31], [0.95, 6.63, 50.48], [0.96, 6.65, 48.46], [-0.94, 7.59, 48.43], [0.01, 4.74, 48.43], [-1.89, 5.69, 46.29], [0.96, 6.64, 46.31], [0.96, 6.64, 44.24], [-0.94, 7.59, 44.24], [0.01, 4.74, 44.24], [-1.89, 5.69, 42.15], [0.96, 6.64, 42.15], [0.96, 6.64, 40.06], [-0.94, 7.59, 40.06], [0.01, 4.74, 40.06], [-1.89, 5.69, 37.97], [0.96, 6.64, 37.97], [0.96, 6.64, 35.91], [-0.94, 7.59, 35.88], [0.01, 4.75, 35.92], [-1.89, 5.69, 33.72], [1.01, 6.59, 33.8], [0.98, 6.65, 31.82], [-0.9, 7.59, 31.87], [0.01, 4.77, 31.74], [-3.78, 1.91, 50.31], [-0.94, 2.84, 50.48], [-0.94, 2.85, 48.46], [-2.84, 3.79, 48.43], [-1.89, 0.95, 48.43], [-3.79, 1.9, 46.29], [-0.94, 2.84, 46.31], [-0.94, 2.84, 44.24], [-2.84, 3.79, 44.24], [-1.89, 0.95, 44.24], [-3.79, 1.9, 42.15], [-0.94, 2.84, 42.15], [-0.94, 2.84, 40.06], [-2.84, 3.79, 40.06], [-1.89, 0.95, 40.06], [-3.79, 1.9, 37.97], [-0.94, 2.84, 37.97], [-0.94, 2.85, 35.91], [-2.84, 3.79, 35.88], [-1.89, 0.95, 35.88], [-3.79, 1.9, 33.73], [-0.89, 2.9, 33.8], [-0.95, 2.87, 31.82], [-2.87, 3.8, 31.88], [-1.88, 0.98, 31.88], [-5.68, 7.6, 50.31], [-2.84, 8.53, 50.48], [-2.84, 8.54, 48.46], [-4.74, 9.49, 48.43], [-3.79, 6.64, 48.43], [-5.68, 7.59, 46.29], [-2.84, 8.54, 46.31], [-2.84, 8.54, 44.24], [-4.74, 9.49, 44.24], [-3.79, 6.64, 44.24], [-5.69, 7.59, 42.15], [-2.84, 8.54, 42.15], [-2.84, 8.54, 40.06], [-4.74, 9.49, 40.06], [-3.79, 6.64, 40.06], [-5.69, 7.59, 37.97], [-2.84, 8.54, 37.97], [-2.84, 8.54, 35.91], [-4.73, 9.49, 35.92], [-3.79, 6.64, 35.92], [-5.69, 7.59, 33.71], [-2.89, 8.49, 33.8], [-2.83, 8.52, 31.82], [-4.71, 9.49, 31.74], [-3.79, 6.62, 31.74], [-7.58, 3.81, 50.31], [-4.74, 4.73, 50.48], [-4.74, 4.75, 48.46], [-6.64, 5.69, 48.43], [-5.69, 2.85, 48.43], [-7.58, 3.8, 46.29], [-4.74, 4.74, 46.31], [-4.74, 4.74, 44.24], [-6.63, 5.69, 44.24], [-5.69, 2.84, 44.24], [-7.58, 3.79, 42.15], [-4.74, 4.74, 42.15], [-4.74, 4.74, 40.06], [-6.63, 5.69, 40.06], [-5.69, 2.84, 40.06], [-7.58, 3.79, 37.97], [-4.74, 4.74, 37.97], [-4.74, 4.75, 35.91], [-6.64, 5.69, 35.92], [-1.89, 10.43, 35.88], [-7.58, 3.79, 33.72], [-4.79, 4.8, 33.8], [-4.76, 4.73, 31.82], [0.93, 1.9, 31.74], [-1.89, 10.4, 31.88]], "largest_force_eV_per_A": 0.076}, "notes_on_the_results": {"warnings": ["r²SCAN all but closes SnO's gap, so its edges are less sure."]}, "run_times": ["structure search with the learned potential PET-MAD and D3 (200 atoms): 843 s on 16 vCPUs (AMD EPYC).", "r²SCAN+rVV10 potentials and edges of a bulk crystal in our DFT code, 2 runs (4 to 5 atoms): 5 to 7 s each on 16 vCPUs (AMD EPYC, Intel Xeon).", "HSE06 band edges of a bulk crystal in our DFT code, 2 runs (4 to 5 atoms): 5 to 8 s each on 16 vCPUs (AMD EPYC).", "r²SCAN+rVV10 relaxation of a slab in our DFT code, 5 runs (100 to 200 atoms): 37 to 1,116 s each on 16 vCPUs (AMD EPYC).", "r²SCAN+rVV10 single point of a slab in our DFT code, 2 runs (200 atoms): 315 to 326 s each on 60 vCPUs (Intel Xeon).", "r²SCAN+rVV10 single point of a slab in our DFT code, 3 runs (100 atoms): 87 to 121 s each on 16 vCPUs (AMD EPYC, Intel Xeon)."]}